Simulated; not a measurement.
{"material": "R-3m GeSb₂Te₄(0001) on Fm-3m LaP(100)", "family": "junctions of semiconductors and insulators", "design": {"substrate": "LaP", "film": "GeSb2Te4", "fit": 1}, "method": "One abrupt interface between two stoichiometric slabs in vacuum, at 0 K, with the film strained to the substrate. Indices are on the axes of each space group's standard setting. Each crystal was relaxed beforehand in r²SCAN+rVV10 in VASP. The learned potential PET-MAD ranked its faces and endings, and with D3 chose the arrangement, and but for magnetic metals and some other magnets set the film's thinning and inner displacements and each slab's far face, which DFT holds as they are. r²SCAN+rVV10 in our DFT code (PAW, 480 eV, dipole correction) relaxed up to 6 Å on each side of the interface, and the same atoms of each slab alone, for up to three pairs of endings. The values are those of the pair with the highest work of separation less the cost of its two cuts, which is the potential's less what the bare slabs gain in DFT. Band edges are those of the unstrained bulk crystals in HSE06, plus any spin–orbit shift, lined up by the atoms' potentials in each slab's middle, and followed to the interface along any field there. The spin–orbit shifts of LaP and GeSb₂Te₄ are HSE06's own, on that build. They're how far the whole zone's edges move, against the mean potential, when the coupling is turned on.", "check_against_measurements": {"summary": "The valence offsets were compared with published measurements on 103 pairs, whatever face was measured, and the conduction offsets on 40, many of them derived from measured gaps. They were 0.91 and 0.93 eV off (root mean square). Half of the valence offsets were within 0.38 eV, but 19 missed by over 1 eV, and the worst by 3.9 eV. Sorted afterwards, those with a face that is said to be made neutral by a partly filled plane, or with a warning of a field, did no better than predicting no change, and those with a gap of over 6 eV were about 1.2 eV off. The work and the dipole are unchecked. About a fifth of the library was added after this comparison: most of its magnets, ordered alloys and semimetals, every crystal of over 24 atoms, and those with Pr, Nd or a noble gas.", "properties": {"valence offset": {"bar": "missed, with a mean error in a change of 0.92 eV, against a bar of 0.35 and 1.76 for predicting no change", "least_change_taken_as_resolved": "0.95 eV"}, "conduction offset": {"bar": "missed, with a mean error in a change of 0.70 eV, against a bar of 0.35 and 1.42 for predicting no change", "least_change_taken_as_resolved": "0.95 eV"}}}, "known_limit": "Our DFT code often warns that a k-mesh, which is shifted off Γ, lacks the crystal's symmetry. For 107 bulk crystals with that warning, the HSE06 gaps were within 0.1 eV of VASP's. Its effect on the slabs is untested.", "warnings": ["GeSb₂Te₄ is a small ordered cell, which stands for a crystal whose mixed atoms are usually disordered. Its gap and band edges may differ from a random one's by a few tenths of an eV.", "Nothing tests how far the two crystals would react in time, or whether this interface could be grown. Other faces, endings or oxygen contents can give very different values."], "caution": "Some of these results are doubtful; see the notes after them.", "substrate": {"formula": "LaP", "space_group": "Fm-3m", "lattice_lengths_A": [6.05, 6.05, 6.05], "face": "(100)", "cells_in_the_ending": 1, "outer_planes_before_relaxing": "LaP, LaP at 3.0 Å", "on_the_relaxed_bare_face": "each element's outermost atom lies at a depth of 0.0 Å for P and 0.0 Å for La", "hse06_gap_eV": 0.07, "r2scan_rvv10_gap_without_spin_orbit_coupling_eV": 0.05, "spin_orbit_coupling_included": true, "bare_ionisation_energy_eV": 3.98, "bare_electron_affinity_eV": 3.91}, "film": {"formula": "GeSb2Te4", "space_group": "R-3m", "lattice_lengths_A": [4.26, 4.26, 41.25], "face": "(0001)", "cells_in_the_ending": 1, "outer_planes_before_relaxing": "Te, Sb at 1.7 Å", "on_the_relaxed_bare_face": "each element's outermost atom lies at a depth of 0.0 Å for Te, 1.7 Å for Sb and 5.5 Å for Ge", "note": "The lattice lengths are the unstrained crystal's, and the bare levels the strained film's.", "hse06_gap_eV": 0.12, "r2scan_rvv10_gap_without_spin_orbit_coupling_eV": 0.31, "spin_orbit_coupling_included": true, "bare_ionisation_energy_eV": 4.53, "bare_electron_affinity_eV": 4.41}, "fit": "6 cells of GeSb₂Te₄(0001) on 5 of LaP(100), with [1-210] along [011], in 91.5 Å² and 164 atoms; the film is strained by +0.4% and −3.4% in the plane and +1.7% along its normal", "values": {"valence_offset_eV": -0.09, "conduction_offset_eV": -0.04, "work_of_separation_J_per_m2": 0.49, "shortest_distance_across_A": 3.32, "interface_dipole_eV": 0.46, "alignment": "between types I and II, as the two conduction edges are nearly level"}, "standard_errors": {}, "definitions": {"valence_offset_eV": "The film's valence edge less the substrate's.", "conduction_offset_eV": "The film's conduction edge less the substrate's.", "work_of_separation_J_per_m2": "The energy to part the interface into two relaxed slabs, with the film still strained.", "shortest_distance_across_A": "The shortest distance between an atom of the substrate and one of the film.", "interface_dipole_eV": "How far joining raises the film's levels against the substrate's, from where a common vacuum level puts them."}, "search": ["the learned potential PET-MAD, with D3's dispersion, relaxed 32 placings, and has a work of separation of 0.59 J/m² for this one", "LaP ends, before relaxing and in one cell of its face, in LaP, LaP at 3.0 Å", "GeSb₂Te₄ ends, before relaxing and in one cell of its face, in Te, Sb at 1.7 Å"], "other_endings": [], "bonding": "shortest distance across 3.32 Å (Te–P, the film's atom first); contacts within 1.17 times their covalent radii and 0.7 Å of both atoms' shortest: Te–La 7.7 per nm² at 3.39–3.90 Å", "structure": {"cell_A": [[4.278, 0.0, 0.0], [0.0, 21.389, 0.0], [0.0, 0.0, 64.0]], "symbols": "La P La P La P La P La P La P La P La P La P La P La P La P La P La P La P La P La P La P La P La P La P La P La P La P La P La P La P La P La P La P La P La P La P La P La P La P La P La P La P La P Te Sb Te Ge Te Sb Te Te Sb Te Ge Te Sb Te Te Sb Te Ge Te Sb Te Te Sb Te Ge Te Sb Te Te Sb Te Ge Te Sb Te Te Sb Te Ge Te Sb Te Te Sb Te Ge Te Sb Te Te Sb Te Ge Te Sb Te Te Sb Te Ge Te Sb Te Te Sb Te Ge Te Sb Te Te Sb Te Ge Te Sb Te Te Sb Te Ge Te Sb Te", "substrate_atoms": 80, "positions_from_the_learned_potential_A": [[2.14, 2.15, 7.52], [4.28, 0.01, 7.47], [0.0, 0.01, 10.46], [2.13, 2.14, 10.43], [2.14, 2.14, 13.44], [0.0, 0.0, 13.44], [0.0, 0.0, 16.47], [2.14, 2.14, 16.47], [2.14, 2.14, 19.49], [0.0, 0.0, 19.49], [0.0, 0.0, 22.52], [2.14, 2.14, 22.52], [2.14, 2.13, 25.5], [4.27, 21.38, 25.51], [0.03, 21.38, 28.48], [2.15, 2.12, 28.4], [2.14, 6.43, 7.52], [4.28, 4.29, 7.47], [0.0, 4.29, 10.46], [2.13, 6.42, 10.43], [2.14, 6.42, 13.44], [0.0, 4.28, 13.44], [0.0, 4.28, 16.47], [2.14, 6.42, 16.47], [2.14, 6.42, 19.49], [0.0, 4.28, 19.49], [0.0, 4.28, 22.52], [2.14, 6.42, 22.52], [2.14, 6.42, 25.51], [4.27, 4.27, 25.52], [4.25, 4.27, 28.51], [2.07, 6.39, 28.4], [2.14, 10.71, 7.52], [4.28, 8.56, 7.47], [0.0, 8.56, 10.46], [2.13, 10.7, 10.43], [2.14, 10.69, 13.44], [4.28, 8.56, 13.44], [4.28, 8.56, 16.47], [2.14, 10.69, 16.47], [2.14, 10.69, 19.49], [4.28, 8.56, 19.49], [4.28, 8.56, 22.52], [2.14, 10.69, 22.52], [2.14, 10.69, 25.52], [4.28, 8.55, 25.55], [0.02, 8.55, 28.57], [2.22, 10.68, 28.4], [2.14, 14.98, 7.52], [4.28, 12.84, 7.47], [0.0, 12.84, 10.46], [2.13, 14.98, 10.43], [2.14, 14.97, 13.44], [0.0, 12.83, 13.44], [0.0, 12.83, 16.47], [2.14, 14.97, 16.47], [2.14, 14.97, 19.49], [0.0, 12.83, 19.49], [0.0, 12.83, 22.52], [2.14, 14.97, 22.52], [2.14, 14.96, 25.52], [4.28, 12.83, 25.55], [0.02, 12.81, 28.57], [2.09, 14.97, 28.41], [2.14, 19.26, 7.52], [4.28, 17.12, 7.47], [0.0, 17.12, 10.46], [2.13, 19.25, 10.43], [2.14, 19.25, 13.44], [0.0, 17.11, 13.44], [0.0, 17.11, 16.47], [2.14, 19.25, 16.47], [2.14, 19.25, 19.49], [0.0, 17.11, 19.49], [0.0, 17.11, 22.52], [2.14, 19.25, 22.52], [2.14, 19.24, 25.5], [4.27, 17.1, 25.52], [4.26, 17.09, 28.5], [2.15, 19.24, 28.4], [3.17, 16.74, 56.53], [1.03, 17.9, 54.81], [3.17, 19.05, 52.77], [3.17, 16.62, 51.09], [1.03, 17.8, 49.37], [1.03, 15.42, 47.33], [3.17, 16.58, 45.61], [1.03, 17.85, 42.59], [3.16, 19.02, 40.86], [3.17, 16.63, 38.82], [1.03, 17.81, 37.11], [1.01, 15.35, 35.39], [3.26, 16.5, 33.4], [1.03, 17.68, 31.66], [1.03, 13.18, 56.53], [3.17, 14.33, 54.81], [1.03, 15.48, 52.77], [1.03, 13.06, 51.09], [3.17, 14.23, 49.37], [3.17, 11.85, 47.33], [1.03, 13.02, 45.61], [3.17, 14.29, 42.59], [1.02, 15.45, 40.86], [1.03, 13.07, 38.82], [3.17, 14.25, 37.11], [3.21, 11.82, 35.46], [0.94, 12.94, 33.4], [3.23, 14.07, 31.62], [3.17, 9.61, 56.53], [1.03, 10.77, 54.81], [3.17, 11.92, 52.77], [3.17, 9.49, 51.09], [1.03, 10.67, 49.37], [1.03, 8.29, 47.33], [3.17, 9.45, 45.61], [1.03, 10.72, 42.59], [3.16, 11.89, 40.86], [3.17, 9.5, 38.82], [1.03, 10.68, 37.11], [0.97, 8.29, 35.45], [3.24, 9.41, 33.37], [0.93, 10.52, 31.56], [1.03, 6.05, 56.53], [3.17, 7.2, 54.81], [1.03, 8.36, 52.77], [1.03, 5.93, 51.09], [3.17, 7.1, 49.37], [3.17, 4.72, 47.33], [1.03, 5.89, 45.61], [3.17, 7.16, 42.59], [1.02, 8.33, 40.86], [1.03, 5.94, 38.82], [3.17, 7.12, 37.11], [3.22, 4.72, 35.41], [0.99, 5.88, 33.4], [3.24, 7.02, 31.61], [3.17, 2.48, 56.53], [1.03, 3.64, 54.81], [3.17, 4.79, 52.77], [3.17, 2.36, 51.09], [1.03, 3.54, 49.37], [1.03, 1.16, 47.33], [3.17, 2.32, 45.61], [1.03, 3.59, 42.59], [3.16, 4.76, 40.86], [3.17, 2.37, 38.82], [1.03, 3.55, 37.11], [1.02, 1.13, 35.37], [3.25, 2.3, 33.39], [1.05, 3.5, 31.65], [1.03, 20.31, 56.53], [3.17, 0.07, 54.81], [1.03, 1.23, 52.77], [1.03, 20.19, 51.09], [3.17, 21.36, 49.37], [3.17, 18.98, 47.33], [1.03, 20.15, 45.61], [3.17, 0.03, 42.59], [1.02, 1.2, 40.86], [1.03, 20.2, 38.82], [3.17, 21.38, 37.11], [3.17, 18.92, 35.36], [0.95, 20.11, 33.39], [3.14, 21.3, 31.65]], "relaxed_positions_A": [[2.14, 2.15, 7.52], [4.28, 0.01, 7.47], [0.0, 0.01, 10.46], [2.13, 2.14, 10.43], [2.14, 2.14, 13.44], [0.0, 0.0, 13.44], [0.0, 0.0, 16.47], [2.14, 2.14, 16.47], [2.14, 2.14, 19.49], [0.0, 0.0, 19.49], [0.0, 0.0, 22.52], [2.14, 2.14, 22.52], [2.14, 2.14, 25.53], [4.28, 21.39, 25.53], [0.02, 21.39, 28.5], [2.15, 2.13, 28.48], [2.14, 6.43, 7.52], [4.28, 4.29, 7.47], [0.0, 4.29, 10.46], [2.13, 6.42, 10.43], [2.14, 6.42, 13.44], [0.0, 4.28, 13.44], [0.0, 4.28, 16.47], [2.14, 6.42, 16.47], [2.14, 6.42, 19.49], [0.0, 4.28, 19.49], [0.0, 4.28, 22.52], [2.14, 6.42, 22.52], [2.14, 6.42, 25.54], [4.28, 4.28, 25.54], [4.26, 4.27, 28.52], [2.1, 6.4, 28.48], [2.14, 10.71, 7.52], [4.28, 8.56, 7.47], [0.0, 8.56, 10.46], [2.13, 10.7, 10.43], [2.14, 10.69, 13.44], [4.28, 8.56, 13.44], [4.28, 8.56, 16.47], [2.14, 10.69, 16.47], [2.14, 10.69, 19.49], [4.28, 8.56, 19.49], [4.28, 8.56, 22.52], [2.14, 10.69, 22.52], [2.14, 10.69, 25.54], [4.28, 8.56, 25.57], [0.01, 8.55, 28.57], [2.19, 10.69, 28.48], [2.14, 14.98, 7.52], [4.28, 12.84, 7.47], [0.0, 12.84, 10.46], [2.13, 14.98, 10.43], [2.14, 14.97, 13.44], [0.0, 12.83, 13.44], [0.0, 12.83, 16.47], [2.14, 14.97, 16.47], [2.14, 14.97, 19.49], [0.0, 12.83, 19.49], [0.0, 12.83, 22.52], [2.14, 14.97, 22.52], [2.14, 14.96, 25.54], [4.28, 12.83, 25.57], [0.01, 12.83, 28.57], [2.11, 14.98, 28.48], [2.14, 19.26, 7.52], [4.28, 17.12, 7.47], [0.0, 17.12, 10.46], [2.13, 19.25, 10.43], [2.14, 19.25, 13.44], [0.0, 17.11, 13.44], [0.0, 17.11, 16.47], [2.14, 19.25, 16.47], [2.14, 19.25, 19.49], [0.0, 17.11, 19.49], [0.0, 17.11, 22.52], [2.14, 19.25, 22.52], [2.14, 19.24, 25.53], [4.28, 17.11, 25.54], [4.26, 17.11, 28.51], [2.15, 19.25, 28.48], [3.17, 16.74, 56.57], [1.03, 17.89, 54.84], [3.17, 19.05, 52.8], [3.17, 16.62, 51.12], [1.03, 17.79, 49.41], [1.03, 15.41, 47.37], [3.17, 16.58, 45.64], [1.03, 17.85, 42.62], [3.17, 19.02, 40.9], [3.17, 16.63, 38.86], [1.03, 17.81, 37.15], [1.03, 15.36, 35.43], [3.27, 16.49, 33.43], [1.06, 17.7, 31.69], [1.03, 13.17, 56.57], [3.17, 14.33, 54.84], [1.03, 15.48, 52.8], [1.03, 13.06, 51.12], [3.17, 14.23, 49.41], [3.17, 11.85, 47.37], [1.03, 13.01, 45.64], [3.17, 14.28, 42.62], [1.03, 15.45, 40.9], [1.03, 13.07, 38.86], [3.17, 14.24, 37.15], [3.2, 11.82, 35.49], [0.93, 12.92, 33.43], [3.19, 14.1, 31.64], [3.17, 9.61, 56.57], [1.03, 10.76, 54.84], [3.17, 11.92, 52.8], [3.17, 9.49, 51.12], [1.03, 10.66, 49.41], [1.03, 8.28, 47.37], [3.17, 9.45, 45.64], [1.03, 10.72, 42.62], [3.17, 11.89, 40.9], [3.17, 9.5, 38.86], [1.03, 10.68, 37.15], [0.98, 8.28, 35.48], [3.23, 9.4, 33.4], [0.98, 10.54, 31.57], [1.03, 6.04, 56.57], [3.17, 7.2, 54.84], [1.03, 8.35, 52.8], [1.03, 5.93, 51.12], [3.17, 7.1, 49.41], [3.17, 4.72, 47.37], [1.03, 5.88, 45.64], [3.17, 7.15, 42.62], [1.03, 8.32, 40.9], [1.03, 5.94, 38.86], [3.17, 7.11, 37.15], [3.21, 4.73, 35.43], [0.97, 5.88, 33.42], [3.21, 7.02, 31.61], [3.17, 2.48, 56.57], [1.03, 3.64, 54.84], [3.17, 4.79, 52.8], [3.17, 2.36, 51.12], [1.03, 3.54, 49.41], [1.03, 1.15, 47.37], [3.17, 2.32, 45.64], [1.03, 3.59, 42.62], [3.17, 4.76, 40.9], [3.17, 2.37, 38.86], [1.03, 3.55, 37.15], [1.02, 1.14, 35.41], [3.24, 2.3, 33.43], [1.04, 3.48, 31.68], [1.03, 20.3, 56.57], [3.17, 0.07, 54.84], [1.03, 1.22, 52.8], [1.03, 20.19, 51.12], [3.17, 21.36, 49.41], [3.17, 18.98, 47.37], [1.03, 20.14, 45.64], [3.17, 0.02, 42.62], [1.03, 1.19, 40.9], [1.03, 20.2, 38.86], [3.17, 21.37, 37.15], [3.18, 18.94, 35.4], [0.94, 20.09, 33.43], [3.14, 21.3, 31.69]], "largest_force_eV_per_A": 0.052}, "notes_on_the_results": {"warnings": ["r²SCAN all but closes LaP's gap, so its edges are less sure.", "Spin–orbit coupling may close or invert GeSb₂Te₄'s gap, so its edges may be out by a few tenths of an eV.", "The comparison with measurements had no search of the whole zone, and took every spin–orbit shift from r²SCAN, so it doesn't test how the edges of LaP and GeSb₂Te₄ are found here."]}, "run_times": ["structure search with the learned potential PET-MAD and D3 (164 atoms): 234 s on 16 vCPUs (AMD EPYC).", "r²SCAN+rVV10 potentials and edges of a bulk crystal in our DFT code, 2 runs (2 to 7 atoms): 5 to 18 s each on 16 vCPUs (AMD EPYC, Intel Xeon).", "HSE06 band edges of a bulk crystal in our DFT code, 2 runs (2 to 7 atoms): 6 to 31 s each on 16 vCPUs (AMD EPYC).", "r²SCAN+rVV10 relaxation of a slab in our DFT code, 3 runs (80 to 164 atoms): 96 to 1,169 s each on 16 vCPUs (AMD EPYC, Intel Xeon).", "r²SCAN+rVV10 single point of a slab in our DFT code, 3 runs (80 to 164 atoms): 52 to 720 s each on 16 vCPUs (AMD EPYC, Intel Xeon).", "HSE06 band edges of LaP, at listed points and over the zone, in our DFT code (2 atoms): 10 s on 16 vCPUs (AMD EPYC).", "HSE06 band edges of LaP over the zone, without and with spin–orbit coupling, each started from r²SCAN, in our DFT code (2 atoms): 48 s on 16 vCPUs (Intel Xeon).", "HSE06 band edges of GeSb₂Te₄, at listed points and over the zone, in our DFT code (7 atoms): 35 s on 16 vCPUs (Intel Xeon).", "HSE06 band edges of GeSb₂Te₄ over the zone, without and with spin–orbit coupling, each started from r²SCAN, in our DFT code (7 atoms): 131 s on 16 vCPUs (Intel Xeon)."]}